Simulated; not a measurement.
{"series": "Reactions of SiBr4 in the gas: insertion at Si–Br", "what_changes": "the other molecule", "about": "These values are gathered from the members' own records, and the series may have further members that aren't given here. A pair of members is compared in the methods that have both. The methods disagree on it if two put it in opposite orders, each by more than any stated margin, and it's otherwise too close to tell if one is within that margin. Signs are counted likewise. A percentage is null where the mean size is within the margin. Agreement between methods doesn't show that they're right.", "quantities": [{"quantity": "the reaction's enthalpy at 298 K, in kJ/mol", "methods_and_checks": ["Single points in def2-TZVPD in PySCF, on ωB97X-D3(BJ) structures (or in a few cases ωB97X-V's) that the learned potential OrbMol-v2 proposed, with harmonic thermal terms. Each is one reaction of free molecules in the gas, which was listed by rule, and the pair may react faster in another way. Against measurements on small molecules, ωB97M-V missed three of our five marks. Its reaction enthalpies are off by 7 kJ/mol on average (8%) in 27 cases with no transition metal, which passed, and by 20 (24%) in 14 with one, which missed. Its 16 rates of abstraction are off threefold on average, which passed. Its 12 other rates are off twentyfold, and their changes between like cases by 106%, which missed. The worst are its only two of transition metals: Ti(NMe2)4 with NH3 is ten million times too slow, for no known reason, and Fe(CO)4 with H2, which changes spin, 20,000 times too fast. Its 20 activation energies are off by 7 kJ/mol (42%), which missed. In that order CCSD(T), which lacks that Ti case, is off by 6%, 16%, elevenfold, eightfold and 21%. Four more cases have no calculated rate. Nearly all the rates are of silanes and germanes, and none is of Mo, W, Ru, Rh or Ir, nor of an exchange between centres, a silylation, an addition to an oxo or a transfer of O."], "members": [{"member": "SiBr4 + GeH2 → GeH2BrSiBr3", "note": "Its own record has doubts.", "ωB97M-V": -165.8, "PW6B95-D3(BJ)": -174.5, "PBE0-D3(BJ)": -191.1, "r²SCAN-D4": -191.4}, {"member": "SiBr4 + SiCl2 → SiBr3SiBrCl2", "note": "Its own record has doubts.", "ωB97M-V": -140.0, "PW6B95-D3(BJ)": -152.1, "PBE0-D3(BJ)": -169.8, "r²SCAN-D4": -167.7}, {"member": "SiBr4 + SiF2 → SiBr3SiBrF2", "note": "Its own record has doubts.", "ωB97M-V": -123.3, "PW6B95-D3(BJ)": -139.0, "PBE0-D3(BJ)": -156.0, "r²SCAN-D4": -162.1}, {"member": "SiBr4 + SiH2 → SiH2BrSiBr3", "note": "Its own record has doubts.", "ωB97M-V": -229.7, "PW6B95-D3(BJ)": -246.0, "PBE0-D3(BJ)": -260.2, "r²SCAN-D4": -261.8}, {"member": "SiBr4 + SiHCl → SiHBrClSiBr3", "note": "Its own record has doubts.", "ωB97M-V": -190.8, "PW6B95-D3(BJ)": -204.5, "PBE0-D3(BJ)": -220.6, "r²SCAN-D4": -220.9}], "agreement": {"margin": 4.0, "all methods": {"on_each_member's_sign": {"agree": 5, "disagree": 0}, "on_each_pair's_order": {"agree": 10, "disagree": 0}}, "PW6B95-D3(BJ) against ωB97M-V": {"on_each_member's_sign": {"agree": 5, "disagree": 0}, "on_each_pair's_order": {"agree": 10, "disagree": 0}, "mean_difference": -13.3, "mean_absolute_difference_as_percent_of_the_mean_size": 7.8, "mean_absolute_difference_in_changes_between_members_as_percent_of_their_mean_size": 7.1}, "PBE0-D3(BJ) against ωB97M-V": {"on_each_member's_sign": {"agree": 5, "disagree": 0}, "on_each_pair's_order": {"agree": 10, "disagree": 0}, "mean_difference": -29.6, "mean_absolute_difference_as_percent_of_the_mean_size": 17.4, "mean_absolute_difference_in_changes_between_members_as_percent_of_their_mean_size": 5.9}, "r²SCAN-D4 against ωB97M-V": {"on_each_member's_sign": {"agree": 5, "disagree": 0}, "on_each_pair's_order": {"agree": 10, "disagree": 0}, "mean_difference": -30.9, "mean_absolute_difference_as_percent_of_the_mean_size": 18.2, "mean_absolute_difference_in_changes_between_members_as_percent_of_their_mean_size": 11.7}}}, {"quantity": "the enthalpy of the fastest path's highest saddle over the free reactants at 298 K, in kJ/mol", "methods_and_checks": ["Single points in def2-TZVPD in PySCF, on ωB97X-D3(BJ) structures (or in a few cases ωB97X-V's) that the learned potential OrbMol-v2 proposed, with harmonic thermal terms. Each is one reaction of free molecules in the gas, which was listed by rule, and the pair may react faster in another way. Against measurements on small molecules, ωB97M-V missed three of our five marks. Its reaction enthalpies are off by 7 kJ/mol on average (8%) in 27 cases with no transition metal, which passed, and by 20 (24%) in 14 with one, which missed. Its 16 rates of abstraction are off threefold on average, which passed. Its 12 other rates are off twentyfold, and their changes between like cases by 106%, which missed. The worst are its only two of transition metals: Ti(NMe2)4 with NH3 is ten million times too slow, for no known reason, and Fe(CO)4 with H2, which changes spin, 20,000 times too fast. Its 20 activation energies are off by 7 kJ/mol (42%), which missed. In that order CCSD(T), which lacks that Ti case, is off by 6%, 16%, elevenfold, eightfold and 21%. Four more cases have no calculated rate. Nearly all the rates are of silanes and germanes, and none is of Mo, W, Ru, Rh or Ir, nor of an exchange between centres, a silylation, an addition to an oxo or a transfer of O."], "members": [{"member": "SiBr4 + GeH2 → GeH2BrSiBr3", "note": "Its own record has doubts.", "ωB97M-V": 0.3, "PW6B95-D3(BJ)": -13.5, "PBE0-D3(BJ)": -20.3, "r²SCAN-D4": -19.0}, {"member": "SiBr4 + SiCl2 → SiBr3SiBrCl2", "note": "Its own record has doubts.", "ωB97M-V": 44.7, "PW6B95-D3(BJ)": 28.1, "PBE0-D3(BJ)": 18.5, "r²SCAN-D4": 23.0}, {"member": "SiBr4 + SiF2 → SiBr3SiBrF2", "note": "Its own record has doubts.", "ωB97M-V": 66.3, "PW6B95-D3(BJ)": 48.2, "PBE0-D3(BJ)": 38.4, "r²SCAN-D4": 37.9}, {"member": "SiBr4 + SiH2 → SiH2BrSiBr3", "note": "Its own record has doubts.", "ωB97M-V": -14.0, "PW6B95-D3(BJ)": -30.9, "PBE0-D3(BJ)": -37.4, "r²SCAN-D4": -33.0}, {"member": "SiBr4 + SiHCl → SiHBrClSiBr3", "note": "Its own record has doubts.", "ωB97M-V": 9.0, "PW6B95-D3(BJ)": -7.7, "PBE0-D3(BJ)": -16.2, "r²SCAN-D4": -12.9}], "agreement": {"margin": 4.0, "all methods": {"on_each_member's_sign": {"agree": 3, "disagree": 1, "too_close_to_tell": 1}, "on_each_pair's_order": {"agree": 10, "disagree": 0}}, "PW6B95-D3(BJ) against ωB97M-V": {"on_each_member's_sign": {"agree": 3, "disagree": 1, "too_close_to_tell": 1}, "on_each_pair's_order": {"agree": 10, "disagree": 0}, "mean_difference": -16.4, "mean_absolute_difference_as_percent_of_the_mean_size": 61.1, "mean_absolute_difference_in_changes_between_members_as_percent_of_their_mean_size": 4.3}, "PBE0-D3(BJ) against ωB97M-V": {"on_each_member's_sign": {"agree": 3, "disagree": 1, "too_close_to_tell": 1}, "on_each_pair's_order": {"agree": 10, "disagree": 0}, "mean_difference": -24.7, "mean_absolute_difference_as_percent_of_the_mean_size": 91.8, "mean_absolute_difference_in_changes_between_members_as_percent_of_their_mean_size": 8.5}, "r²SCAN-D4 against ωB97M-V": {"on_each_member's_sign": {"agree": 3, "disagree": 1, "too_close_to_tell": 1}, "on_each_pair's_order": {"agree": 10, "disagree": 0}, "mean_difference": -22.1, "mean_absolute_difference_as_percent_of_the_mean_size": 82.1, "mean_absolute_difference_in_changes_between_members_as_percent_of_their_mean_size": 10.4}}}]}